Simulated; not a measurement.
{"series": "Adsorption of compounds of B on Si(100)-(2×1), with one OH and one H on each dimer, and every OH on the same side of the row", "what_changes": "the ligands", "about": "These values are gathered from the members' own records, and the series may have further members that aren't given here. A pair of members is compared in the methods that have both. The methods disagree on it if two put it in opposite orders, each by more than any stated margin, and it's otherwise too close to tell if one is within that margin. Signs are counted likewise. A percentage is null where the mean size is within the margin. Agreement between methods doesn't show that they're right.", "quantities": [{"quantity": "adsorption energy, in eV", "methods_and_checks": ["Plane-wave PAW DFT, with one adsorbate in a periodic slab's cell. A learned potential proposed the poses, r²SCAN+rVV10 relaxed the best, and the other functionals took its lowest structure, which they relaxed again on metals and left as it was elsewhere, so another form may be lower in them. Each value is for the lowest structure found in which the adsorbate stays whole, counted from the clean slab and the free adsorbate, and is negative for binding. A member that reacted in every start, or in effect in its lowest structure, is missing. Reactions weren't searched for and no barrier was calculated, so a member with no remark on a lower product may be only metastable too. Members can also differ in their cell, as each one's coverage shows, and unlike surfaces in their slab's thickness and in how fully they're ended."], "members": [{"member": "BH3", "note": "0.8 per nm²; B bonded to the surface's O at 1.62 Å; counted from a metastable form of the clean slab; counted from the monomer, though its vapour can be largely dimers; its class is unchecked against measurements", "r²SCAN+rVV10": -1.17, "rev-vdW-DF2": -1.13, "RPBE-D3": -1.01, "HSE06-D3": -1.19, "ωB97M-V": -1.13}, {"member": "BF3", "note": "0.8 per nm²; B bonded to the surface's O at 1.59 Å, hydrogen-bonded; counted from a metastable form of the clean slab; its class is unchecked against measurements", "r²SCAN+rVV10": -0.95, "rev-vdW-DF2": -0.83, "RPBE-D3": -0.59, "HSE06-D3": -0.85, "ωB97M-V": -0.94}, {"member": "BCl3", "note": "0.8 per nm²; B bonded to the surface's O at 1.52 Å, hydrogen-bonded; counted from a metastable form of the clean slab; the search also met a lower product of a reaction, at -1.30 eV in r²SCAN+rVV10; its class is unchecked against measurements", "r²SCAN+rVV10": -1.06, "rev-vdW-DF2": -1.0, "RPBE-D3": -0.78, "HSE06-D3": -1.14, "ωB97M-V": -1.2}, {"member": "BMe3", "note": "0.8 per nm²; B bonded to the surface's O at 1.76 Å; counted from a metastable form of the clean slab; its class is unchecked against measurements", "r²SCAN+rVV10": -0.51, "rev-vdW-DF2": -0.48, "RPBE-D3": -0.37, "HSE06-D3": -0.53, "ωB97M-V": -0.59}], "agreement": {"margin": 0.05, "all methods": {"on_each_member's_sign": {"agree": 4, "disagree": 0}, "on_each_pair's_order": {"agree": 5, "disagree": 1}}, "rev-vdW-DF2 against r²SCAN+rVV10": {"on_each_member's_sign": {"agree": 4, "disagree": 0}, "on_each_pair's_order": {"agree": 6, "disagree": 0}, "mean_difference": 0.0625, "mean_absolute_difference_as_percent_of_the_mean_size": 6.8, "mean_absolute_difference_in_changes_between_members_as_percent_of_their_mean_size": 13.9}, "RPBE-D3 against r²SCAN+rVV10": {"on_each_member's_sign": {"agree": 4, "disagree": 0}, "on_each_pair's_order": {"agree": 6, "disagree": 0}, "mean_difference": 0.235, "mean_absolute_difference_as_percent_of_the_mean_size": 25.5, "mean_absolute_difference_in_changes_between_members_as_percent_of_their_mean_size": 37.3}, "HSE06-D3 against r²SCAN+rVV10": {"on_each_member's_sign": {"agree": 4, "disagree": 0}, "on_each_pair's_order": {"agree": 5, "disagree": 0, "too_close_to_tell": 1}, "mean_difference": -0.005, "mean_absolute_difference_as_percent_of_the_mean_size": 6.0, "mean_absolute_difference_in_changes_between_members_as_percent_of_their_mean_size": 25.8}, "ωB97M-V against r²SCAN+rVV10": {"on_each_member's_sign": {"agree": 4, "disagree": 0}, "on_each_pair's_order": {"agree": 5, "disagree": 1}, "mean_difference": -0.0425, "mean_absolute_difference_as_percent_of_the_mean_size": 7.3, "mean_absolute_difference_in_changes_between_members_as_percent_of_their_mean_size": 30.1}}}]}